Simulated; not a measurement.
{"formula": "La5AgBi3", "space_group": "P6_3/mcm", "property": "orbital make-up of the electronic states", "method": {"name": "r²SCAN+rVV10, with Löwdin's projections of the states", "program": "our DFT code", "known_error": "In our tests on 61 crystals, our DFT code and VASP agreed within 0.05 eV on a centre and 1 point on a share nine times in ten, but another choice of orbitals often changes a share by 10 to 60% of itself, and typically moves a centre by 0.1 eV, or by 0.3 for an early metal's d and 0.7 for a metal's p."}, "notes": ["Our DFT code projects the states on free atoms' orbitals, made orthogonal by Löwdin's method, and our own script averages over energy, so counts and shares are approximate.", "A shell's centre is the mean energy of the middle 80% of its filled states, over all its element's atoms, and its marks are the means around their 10% and 90% points. Its count includes its share of the bonds, so a formally empty shell has one too.", "Energies are from the Fermi level, and states are counted down to −12 eV, or −17 for La 5d, Bi 6s and Bi 6p. A shell may have gaps between its marks, so its centre is a mean and needn't be a level. Weight in a distant band can pull a mark far out, and the centre too.", "Densities of states are of both spins, and are converged to about 5%, except beside narrow peaks and in dips. Those at the Fermi level are averaged over about 0.1 eV, so beside a steep edge they take in its tail.", "The rest of the states lies in shells that aren't named, such as most elements' outer s, or in no orbital, as between the atoms. Most metals' empty p shells aren't projected on, so their neighbours' counts and shares take in part of that weight.", "The d shell of La is wide enough to take in part of the neighbours' states, so its weight in the filled states and at the Fermi level can be too high.", "The f shell of La is empty in the free atom, so its count is mixed in from other states, and its weight in the filled states and at the Fermi level depends much on the projection.", "These states are calculated without spin–orbit coupling, which would split Bi 6p."], "caution": "The crystal's structure or ground state is in some doubt; see the notes after the results.", "values": {"filled_shells": {"La 5d": {"electrons_per_atom": 2.2, "centre_eV": -1.75, "lower_mark_eV": null, "upper_mark_eV": -0.2}, "La 4f": {"electrons_per_atom": 0.1, "centre_eV": -1.6, "lower_mark_eV": -4.3, "upper_mark_eV": -0.1}, "Ag 4d": {"electrons_per_atom": 9.7, "centre_eV": -5.37, "lower_mark_eV": -5.6, "upper_mark_eV": -5.1}, "Bi 6s": {"electrons_per_atom": 1.6, "centre_eV": -10.88, "lower_mark_eV": -11.1, "upper_mark_eV": -10.6}, "Bi 6p": {"electrons_per_atom": 3.6, "centre_eV": -2.45, "lower_mark_eV": -3.5, "upper_mark_eV": -1.6}}, "states_at_the_fermi_level_per_eV_per_atom": 0.92, "mean_states_per_eV_per_atom_in_ranges_from_the_fermi_level": {"−1.5 to 0 eV": 0.44, "−0.3 to 0 eV": 0.82, "0 to 0.3 eV": 1.08, "0 to 1.5 eV": 1.12}, "shares_at_the_fermi_level_percent": {"La 5d": 80, "La 4f": 7, "Bi 6p": 4, "the rest": 8}, "states_at_the_fermi_level_per_eV_per_atom_of_its_element": {"La 5d": 1.33, "La 4f": 0.11, "Ag 4d": 0.032, "Bi 6s": 0.012, "Bi 6p": 0.097}}, "structure": {"cell": {"a": 9.857, "c": 6.741}, "sites": [["La", "4d", "1/3", "2/3", 0], ["La", "6g", 0.2724, 0, 0.25], ["Ag", "2b", 0, 0, 0], ["Bi", "6g", 0.6227, 0, 0.25]], "relaxed_in": "r²SCAN+rVV10", "starting_structure": "a guess, made by putting other elements into a known structure and scaling its cell"}, "ground_state": {"method": "r²SCAN+rVV10", "program": "our DFT code", "energy_above_hull_meV_per_atom": 16, "magnetic_order": "ferromagnetic", "kind_of_order_is_decided_in_this_method": false}, "notes_on_the_results": {"notes": ["Part of La 5d lies far down, among the s bands, which pull its lower mark down to −5.7 eV, so that isn't given as a value.", "Within 1.5 eV of the Fermi level the density of states, per eV and atom and averaged over about 0.1 eV, is highest (2.32) at the upper end of that range. Within 1.5 eV of the Fermi level it is lowest (0.062) at −1.15 eV.", "The remaining notes are on the crystal's structure and ground state.", "The magnetic order is undecided, since the lowest states are too close to rank with confidence. DFT often gives a metal weak moments that the real one lacks, so this one's may not be real."]}, "run_times": {"this_property": ["Our DFT code, r²SCAN+rVV10 single point with density of states, 2 runs (18 atoms, 96 k-points, 640-point k-mesh for the density of states, spin-polarised): 2.4 to 3.2 min each on 16 vCPUs (Intel Xeon).", "Our DFT code, r²SCAN+rVV10 single point with density of states (18 atoms, 392 k-points, 640-point k-mesh for the density of states, spin-polarised): 5.6 min on 32 vCPUs (AMD EPYC).", "Our DFT code, r²SCAN+rVV10 single point with density of states, with its SCF unconverged (18 atoms, 392 k-points, 640-point k-mesh for the density of states, spin-polarised): 13 min on 16 vCPUs (Intel Xeon).", "Together these used 8.0 vCPU-hours."]}}